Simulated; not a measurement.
{"series": "W clusters on TiN(111), with a full layer of O in the places of the next N", "what_changes": "the number of atoms", "about": "These values are gathered from the members' own records, and the series may have further members that aren't given here. A pair of members is compared in the methods that have both. The methods disagree on it if two put it in opposite orders, each by more than any stated margin, and it's otherwise too close to tell if one is within that margin. Signs are counted likewise. A percentage is null where the mean size is within the margin. Agreement between methods doesn't show that they're right.", "quantities": [{"quantity": "heaped less flat, for the whole cluster (positive if flat is lower), in eV", "methods_and_checks": ["Slab DFT in our DFT code, on the lowest flat and heaped clusters that a search with learned potentials and DFT found. Each semilocal method relaxed those, and any hybrid's or VASP's values are single points. A positive binding is a gain. One that breaks or much stretches a bond of the slab counts as reacted, and is used only where no other was found, or where most clusters react. A cluster is heaped if an atom sits on top of others, or stands over 1.2 Å above one and clearly further from the slab, so an upright one counts. Any other is called flat, and can be tilted, puckered or even three-dimensional. Either may be a saddle. This method missed our own marks against measurements. In r²SCAN+rVV10, dimers' binding on metals had a median error of 47% (0.09 eV; always guessing the measured median gives 34%), too strong in 6 of 14, with the right sign in 10 of 11 changes over 0.1 eV. Lone atoms' binding, nearly all on metals, had a median error of 26% (0.53 eV; always guessing the measured median gives 15%), too strong in 21 of 26, with the right sign in 48 of 62 changes over 0.1 eV. Whether the flat cluster of six is the lower gave the observed wetting in 50 of 59 pairs, and wrongly said 'wets' in 9 and 'does not wet' in 0, while guessing that metals alone are wetted gets 50. No nitride, silica or passivated face was among these. The search can miss a form's lowest cluster, and the slab, its mesh or a sheet's cell can be too small. A search of twice the effort from another seed, on 25 random pairs whose surface mostly stays intact, ended over 0.1 eV lower for 8 of 129 structures and as much higher for 1 (by at most 1.2 eV, or 11% of that one's binding against free atoms). It found 6 forms that the first hadn't, and missed 3. With a denser mesh (and a metal one layer thicker) or a wider sheet, the binding per atom of 12 clusters of four against free atoms moved by at most 0.09 eV (2%). Heaped less flat moved by at most 0.11 eV (10% of its mean size), but for one case whose new search missed the lowest heap, by 2.0 eV."], "members": [{"member": "2 atoms", "note": "A reacted structure lies 2.0 eV lower in r²SCAN+rVV10. Its own record lists doubts.", "r²SCAN+rVV10": 0.94, "RPBE": 0.45, "PBEsol": 0.77}, {"member": "3 atoms", "note": "A reacted structure lies 2.6 eV lower in r²SCAN+rVV10. Its own record lists doubts.", "r²SCAN+rVV10": 0.37, "RPBE": 0.29, "PBEsol": -0.32}, {"member": "4 atoms", "note": "Its own record lists doubts.", "r²SCAN+rVV10": 0.54, "RPBE": 0.25, "PBEsol": 0.04}, {"member": "5 atoms", "note": "Its own record lists doubts.", "r²SCAN+rVV10": -1.16, "RPBE": -1.69, "PBEsol": -1.31}, {"member": "6 atoms", "note": "Its own record lists doubts.", "r²SCAN+rVV10": -0.8, "RPBE": -0.75, "PBEsol": -0.95}], "agreement": {"margin": 0.05, "all methods": {"on_each_member's_sign": {"agree": 3, "disagree": 1, "too_close_to_tell": 1}, "on_each_pair's_order": {"agree": 9, "disagree": 0, "too_close_to_tell": 1}}, "RPBE against r²SCAN+rVV10": {"on_each_member's_sign": {"agree": 5, "disagree": 0}, "on_each_pair's_order": {"agree": 9, "disagree": 0, "too_close_to_tell": 1}, "mean_difference": -0.268, "mean_absolute_difference_as_percent_of_the_mean_size": 37.8, "mean_absolute_difference_in_changes_between_members_as_percent_of_their_mean_size": 28.3}, "PBEsol against r²SCAN+rVV10": {"on_each_member's_sign": {"agree": 3, "disagree": 1, "too_close_to_tell": 1}, "on_each_pair's_order": {"agree": 10, "disagree": 0}, "mean_difference": -0.332, "mean_absolute_difference_as_percent_of_the_mean_size": 43.6, "mean_absolute_difference_in_changes_between_members_as_percent_of_their_mean_size": 25.8}}}, {"quantity": "binding of the last atom, against a lone adatom, in eV", "methods_and_checks": ["Slab DFT in our DFT code, on the lowest flat and heaped clusters that a search with learned potentials and DFT found. Each semilocal method relaxed those, and any hybrid's or VASP's values are single points. A positive binding is a gain. One that breaks or much stretches a bond of the slab counts as reacted, and is used only where no other was found, or where most clusters react. A cluster is heaped if an atom sits on top of others, or stands over 1.2 Å above one and clearly further from the slab, so an upright one counts. Any other is called flat, and can be tilted, puckered or even three-dimensional. Either may be a saddle. This method missed our own marks against measurements. In r²SCAN+rVV10, dimers' binding on metals had a median error of 47% (0.09 eV; always guessing the measured median gives 34%), too strong in 6 of 14, with the right sign in 10 of 11 changes over 0.1 eV. Lone atoms' binding, nearly all on metals, had a median error of 26% (0.53 eV; always guessing the measured median gives 15%), too strong in 21 of 26, with the right sign in 48 of 62 changes over 0.1 eV. Whether the flat cluster of six is the lower gave the observed wetting in 50 of 59 pairs, and wrongly said 'wets' in 9 and 'does not wet' in 0, while guessing that metals alone are wetted gets 50. No nitride, silica or passivated face was among these. The search can miss a form's lowest cluster, and the slab, its mesh or a sheet's cell can be too small. A search of twice the effort from another seed, on 25 random pairs whose surface mostly stays intact, ended over 0.1 eV lower for 8 of 129 structures and as much higher for 1 (by at most 1.2 eV, or 11% of that one's binding against free atoms). It found 6 forms that the first hadn't, and missed 3. With a denser mesh (and a metal one layer thicker) or a wider sheet, the binding per atom of 12 clusters of four against free atoms moved by at most 0.09 eV (2%). Heaped less flat moved by at most 0.11 eV (10% of its mean size), but for one case whose new search missed the lowest heap, by 2.0 eV."], "members": [{"member": "2 atoms", "note": "A reacted structure lies 2.0 eV lower in r²SCAN+rVV10. Its own record lists doubts.", "r²SCAN+rVV10": 0.38, "RPBE": 0.14, "PBEsol": -0.47}, {"member": "3 atoms", "note": "A reacted structure lies 2.6 eV lower in r²SCAN+rVV10. Its own record lists doubts.", "r²SCAN+rVV10": 1.56, "RPBE": 1.89, "PBEsol": 1.81}, {"member": "4 atoms", "note": "Its own record lists doubts.", "r²SCAN+rVV10": 2.3, "RPBE": 1.97, "PBEsol": 1.54}, {"member": "5 atoms", "note": "Its own record lists doubts.", "r²SCAN+rVV10": 2.04, "RPBE": 2.39, "PBEsol": 1.91}, {"member": "6 atoms", "note": "Its own record lists doubts.", "r²SCAN+rVV10": 2.34, "RPBE": 1.56, "PBEsol": 2.03}], "agreement": {"margin": 0.05, "all methods": {"on_each_member's_sign": {"agree": 4, "disagree": 1}, "on_each_pair's_order": {"agree": 5, "disagree": 5}}, "RPBE against r²SCAN+rVV10": {"on_each_member's_sign": {"agree": 5, "disagree": 0}, "on_each_pair's_order": {"agree": 6, "disagree": 3, "too_close_to_tell": 1}, "mean_difference": -0.134, "mean_absolute_difference_as_percent_of_the_mean_size": 23.5, "mean_absolute_difference_in_changes_between_members_as_percent_of_their_mean_size": 62.7}, "PBEsol against r²SCAN+rVV10": {"on_each_member's_sign": {"agree": 4, "disagree": 1}, "on_each_pair's_order": {"agree": 7, "disagree": 2, "too_close_to_tell": 1}, "mean_difference": -0.36, "mean_absolute_difference_as_percent_of_the_mean_size": 26.7, "mean_absolute_difference_in_changes_between_members_as_percent_of_their_mean_size": 60.7}}}, {"quantity": "energy per atom over the bulk metal, in eV", "methods_and_checks": ["Slab DFT in our DFT code, on the lowest flat and heaped clusters that a search with learned potentials and DFT found. Each semilocal method relaxed those, and any hybrid's or VASP's values are single points. A positive binding is a gain. One that breaks or much stretches a bond of the slab counts as reacted, and is used only where no other was found, or where most clusters react. A cluster is heaped if an atom sits on top of others, or stands over 1.2 Å above one and clearly further from the slab, so an upright one counts. Any other is called flat, and can be tilted, puckered or even three-dimensional. Either may be a saddle. This method missed our own marks against measurements. In r²SCAN+rVV10, dimers' binding on metals had a median error of 47% (0.09 eV; always guessing the measured median gives 34%), too strong in 6 of 14, with the right sign in 10 of 11 changes over 0.1 eV. Lone atoms' binding, nearly all on metals, had a median error of 26% (0.53 eV; always guessing the measured median gives 15%), too strong in 21 of 26, with the right sign in 48 of 62 changes over 0.1 eV. Whether the flat cluster of six is the lower gave the observed wetting in 50 of 59 pairs, and wrongly said 'wets' in 9 and 'does not wet' in 0, while guessing that metals alone are wetted gets 50. No nitride, silica or passivated face was among these. The search can miss a form's lowest cluster, and the slab, its mesh or a sheet's cell can be too small. A search of twice the effort from another seed, on 25 random pairs whose surface mostly stays intact, ended over 0.1 eV lower for 8 of 129 structures and as much higher for 1 (by at most 1.2 eV, or 11% of that one's binding against free atoms). It found 6 forms that the first hadn't, and missed 3. With a denser mesh (and a metal one layer thicker) or a wider sheet, the binding per atom of 12 clusters of four against free atoms moved by at most 0.09 eV (2%). Heaped less flat moved by at most 0.11 eV (10% of its mean size), but for one case whose new search missed the lowest heap, by 2.0 eV."], "members": [{"member": "2 atoms", "note": "A reacted structure lies 2.0 eV lower in r²SCAN+rVV10. Its own record lists doubts.", "r²SCAN+rVV10": 4.29, "RPBE": 4.06, "PBEsol": 4.34}, {"member": "3 atoms", "note": "A reacted structure lies 2.6 eV lower in r²SCAN+rVV10. Its own record lists doubts.", "r²SCAN+rVV10": 3.84, "RPBE": 3.45, "PBEsol": 3.65}, {"member": "4 atoms", "note": "Its own record lists doubts.", "r²SCAN+rVV10": 3.42, "RPBE": 3.13, "PBEsol": 3.38}, {"member": "5 atoms", "note": "Its own record lists doubts.", "r²SCAN+rVV10": 3.22, "RPBE": 2.85, "PBEsol": 3.14}, {"member": "6 atoms", "note": "Its own record lists doubts.", "r²SCAN+rVV10": 3.04, "RPBE": 2.8, "PBEsol": 2.97}], "agreement": {"margin": 0.04, "all methods": {"on_each_member's_sign": {"agree": 5, "disagree": 0}, "on_each_pair's_order": {"agree": 10, "disagree": 0}}, "RPBE against r²SCAN+rVV10": {"on_each_member's_sign": {"agree": 5, "disagree": 0}, "on_each_pair's_order": {"agree": 10, "disagree": 0}, "mean_difference": -0.304, "mean_absolute_difference_as_percent_of_the_mean_size": 8.5, "mean_absolute_difference_in_changes_between_members_as_percent_of_their_mean_size": 14.4}, "PBEsol against r²SCAN+rVV10": {"on_each_member's_sign": {"agree": 5, "disagree": 0}, "on_each_pair's_order": {"agree": 10, "disagree": 0}, "mean_difference": -0.066, "mean_absolute_difference_as_percent_of_the_mean_size": 2.4, "mean_absolute_difference_in_changes_between_members_as_percent_of_their_mean_size": 16.7}}}]}